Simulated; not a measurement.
{"formula": "LaAg2O4", "space_group": "C2/c", "property": "effective masses", "method": {"name": "r²SCAN without spin–orbit coupling or phonons, as the bare bands' conductivity masses, averaged over each edge's carriers at 300 K", "program": "The DFT code and BoltzTraP2 26.3.1", "known_error": "We have no test on magnets or on bands as narrow as its electrons' and holes', whose masses depend strongly on the functional, and whose real carriers often hop as small polarons."}, "notes": ["A carrier's mass is the harmonic mean over directions.", "The distance to the next band is the least at one k-point, among the states within 0.1 eV of the edge.", "The moments are held in their order, which a real crystal may have lost at 300 K. Another order, even of nearly the same energy, can halve or double a heavy mass.", "Coordinates of k are in the reciprocal axes of the conventional cell.", "The remaining notes are on the crystal's structure and ground state.", "r²SCAN can choose the wrong magnetic order, or give one to a crystal that really has none."], "caution": "Some of these results are doubtful; see the notes after them.", "values": {"electron_mass_mₑ": 3.0, "electron_masses_by_direction_mₑ": {"at 17° from c": 2.1, "along b": 2.4, "at 17° from the normal to the bc plane": 8.5}, "electron_density_of_states_mass_mₑ": 3.8, "effective_density_of_conduction_states_at_300_K_per_cm3": 1.9e+20, "conduction_bottom_at": "zone-boundary point k = (0, 1, 0)", "distance_to_the_next_conduction_band_of_its_spin_eV": 0.12, "hole_mass_mₑ": 13, "hole_masses_by_direction_mₑ": {"at 22° from the normal to the ab plane": 9.4, "along b": 11, "at 3° from [10−1]": 24}, "hole_density_of_states_mass_mₑ": 14, "effective_density_of_valence_states_at_300_K_per_cm3": 1.4e+21, "valence_top_at": "near k = (0.4, 0.59, −0.08)", "distance_to_the_next_valence_band_of_its_spin_eV": 0.98}, "structure": {"cell": {"a": 8.47, "b": 10.373, "c": 6.054, "beta": 133.45}, "sites": [["Ag", "4a", 0, 0, 0], ["Ag", "4c", 0.25, 0.25, 0], ["La", "4e", 0, 0.3754, 0.25], ["O", "8f", 0.1593, 0.181, 0.2086], ["O", "8f", 0.2002, 0.4256, 0.0878]], "relaxed_in": "r²SCAN", "starting_structure": "a guess, made by putting other elements into another crystal's structure, and relaxing or resizing it with learned potentials"}, "ground_state": {"method": "r²SCAN", "program": "dft", "energy_above_hull_meV_per_atom": 0, "magnetic_order": "antiferromagnetic"}, "notes_on_the_results": {"notes": ["The valence band comes within 0.02 eV of its top at a point near k = (0.43, 0.58, −0.1) too.", "The gap of these bands, 0.52 eV, is well under HSE06's, 1.62, so their edges may be other states than the real ones, or have other shapes.", "The remaining notes are on the crystal's structure and ground state.", "Without a U, the gap in r²SCAN of a compound with moments on an open d shell can be several times too narrow."]}, "run_times": {"this_property": ["r²SCAN single point with band energies, 6 runs (14 atoms, 192 k-points, spin-polarised): from 18 s (bands at 1 k-point) to 44 s (bands at 320 k-points) on 16 vCPUs (AMD EPYC), summing to 3.2 min.", "BoltzTraP2, band interpolation and Boltzmann transport (14 atoms, 8 bands, 676 irreducible k-points): 14 s on 4 vCPUs (AMD EPYC).", "Together these used 52 vCPU-minutes."]}}